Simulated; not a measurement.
{"material": "R-3m Bi₄Te₃(10-14) on I-42d SiO₂(101)", "family": "junctions of semiconductors and insulators", "design": {"substrate": "SiO2 I-42d", "film": "Bi4Te3", "fit": 1}, "method": "One abrupt interface between two stoichiometric slabs in vacuum, at 0 K, with the film strained to the substrate. Indices are on the axes of each space group's standard setting. Each crystal was relaxed beforehand in r²SCAN+rVV10 in VASP. The learned potential PET-MAD ranked its faces and endings, and with D3 chose the arrangement, and but for magnetic metals and some other magnets set the film's thinning and inner displacements and each slab's far face, which DFT holds as they are. r²SCAN+rVV10 in our DFT code (PAW, 480 eV, dipole correction) relaxed up to 6 Å on each side of the interface, and the same atoms of each slab alone, for up to three pairs of endings. The values are those of the pair with the highest work of separation less the cost of its two cuts, which is the potential's less what the bare slabs gain in DFT. That pair's bare substrate is then looked up in a table, made once beforehand, of the slabs that this library's calculations relaxed for the same cut of that face. The lowest in the same cell and on the same k-mesh is taken, unless one on another mesh, or in a smaller cell that tiles this one, is clearly lower. Any with more paired anions is passed over. The table's slab is run as it stands, in this cell and on this k-mesh, and here it's 1.31 J/m² lower than the search's own. So the work of separation, the substrate's bare levels and the dipole are that slab's. The bare film is the search's own, and may not be its lowest. The film is then joined to that slab again, as it is wherever under 0.5 J/m² of work is left. On that build the new cell ends within 0.05 J/m² of the first, so the first is reported, with none of its values from that build. The field that carries the joined cell's band edges to the interface is still fitted with the search's own slab. Band edges are those of the unstrained bulk crystals in HSE06, plus any spin–orbit shift, lined up by the atoms' potentials in each slab's middle, and followed to the interface along any field there. The spin–orbit shifts of Bi₄Te₃ are HSE06's own, on that build. They're how far the whole zone's edges move, against the mean potential, when the coupling is turned on.", "check_against_measurements": {"summary": "The valence offsets were compared with published measurements on 103 pairs, whatever face was measured, and the conduction offsets on 40, many of them derived from measured gaps. They were 0.91 and 0.93 eV off (root mean square). Half of the valence offsets were within 0.38 eV, but 19 missed by over 1 eV, and the worst by 3.9 eV. Sorted afterwards, those with a face that is said to be made neutral by a partly filled plane, or with a warning of a field, did no better than predicting no change, and those with a gap of over 6 eV were about 1.2 eV off. The work and the dipole are unchecked. About a fifth of the library was added after this comparison: most of its magnets, ordered alloys and semimetals, every crystal of over 24 atoms, and those with Pr, Nd or a noble gas.", "properties": {"valence offset": {"bar": "missed, with a mean error in a change of 0.92 eV, against a bar of 0.35 and 1.76 for predicting no change", "least_change_taken_as_resolved": "0.95 eV"}, "conduction offset": {"bar": "missed, with a mean error in a change of 0.70 eV, against a bar of 0.35 and 1.42 for predicting no change", "least_change_taken_as_resolved": "0.95 eV"}}}, "known_limit": "Our DFT code often warns that a k-mesh, which is shifted off Γ, lacks the crystal's symmetry. For 107 bulk crystals with that warning, the HSE06 gaps were within 0.1 eV of VASP's. Its effect on the slabs is untested.", "warnings": ["Nothing tests how far the two crystals would react in time, or whether this interface could be grown. Other faces, endings or oxygen contents can give very different values."], "caution": "Some of these results are doubtful; see the notes after them.", "substrate": {"formula": "SiO2", "space_group": "I-42d", "lattice_lengths_A": [4.886, 4.886, 7.298], "face": "(101)", "cells_in_the_ending": 2, "outer_planes_before_relaxing": "O, Si₂O₂ at 1.6 Å, O₂ at 2.0 Å, Si₂O₂ at 2.5 Å", "on_the_relaxed_bare_face": "each element's outermost atom lies at a depth of 0.0 Å for O and 1.2 Å for Si", "hse06_gap_eV": 7.83, "r2scan_rvv10_gap_without_spin_orbit_coupling_eV": 6.53, "spin_orbit_coupling_included": false, "bare_ionisation_energy_eV": 10.0, "bare_electron_affinity_eV": 2.17}, "film": {"formula": "Bi4Te3", "space_group": "R-3m", "lattice_lengths_A": [4.454, 4.454, 42.672], "face": "(10-14)", "cells_in_the_ending": 1, "outer_planes_before_relaxing": "Bi, Te at 0.3 Å, Bi at 1.0 Å, Te at 1.5 Å", "on_the_relaxed_bare_face": "each element's outermost atom lies at a depth of 0.0 Å for Te and 0.1 Å for Bi", "note": "The lattice lengths are the unstrained crystal's, and the bare levels the strained film's.", "hse06_gap_eV": null, "r2scan_rvv10_gap_without_spin_orbit_coupling_eV": 0.1, "spin_orbit_coupling_included": true, "bare_ionisation_energy_eV": null, "bare_electron_affinity_eV": null}, "fit": "2 cells of Bi₄Te₃(10-14) on 6 of SiO₂(101), with [1-210] along [10-1], in 128.7 Å² and 278 atoms; the film is strained by −1.4% and −3.1% in the plane and +0.9% along its normal", "values": {"valence_offset_eV": null, "conduction_offset_eV": null, "work_of_separation_J_per_m2": 0.19, "shortest_distance_across_A": 2.14, "interface_dipole_eV": -1.08, "alignment": null}, "standard_errors": {"valence_offset_eV": null, "conduction_offset_eV": null, "work_of_separation_J_per_m2": 0.02, "shortest_distance_across_A": 0.52, "interface_dipole_eV": 0.55}, "definitions": {"valence_offset_eV": "The film's valence edge less the substrate's.", "conduction_offset_eV": "The film's conduction edge less the substrate's.", "work_of_separation_J_per_m2": "The energy to part the interface into two relaxed slabs, with the film still strained.", "shortest_distance_across_A": "The shortest distance between an atom of the substrate and one of the film.", "interface_dipole_eV": "How far joining raises the film's levels against the substrate's, from where a common vacuum level puts them.", "standard_errors": "Rough allowances for tied endings or joined cells, a field in a slab, charge in r²SCAN's bands or a semimetal's gap on the k-mesh. They aren't statistical, and leave out the method's own error."}, "search": ["the learned potential PET-MAD, with D3's dispersion, relaxed 64 placings of 2 pairs of endings, and has a work of separation of 1.45 J/m² for this one, against its own bare slabs", "SiO₂(101) is made neutral by a partly filled outer plane, and ends, before relaxing and in 2 cells of its face, in O, Si₂O₂ at 1.6 Å, O₂ at 2.0 Å, Si₂O₂ at 2.5 Å", "Bi₄Te₃ ends, before relaxing and in one cell of its face, in Bi, Te at 0.3 Å, Bi at 1.0 Å, Te at 1.5 Å"], "other_endings": null, "bonding": "shortest distance across 2.14 Å (Bi–O, the film's atom first); contacts within 1.17 times their covalent radii and 0.7 Å of both atoms' shortest: Bi–O 2.3 per nm² at 2.14–2.20 Å, Te–Si 1.6 per nm² at 2.53–2.54 Å, Bi–Si 0.8 per nm² at 2.75 Å", "structure": {"cell_A": [[0.0, 8.782, 0.0], [-14.657, 0.0, 0.0], [0.0, 0.0, 60.48]], "symbols": "O Si Si O O O O O O Si Si O O Si Si O O O O O O Si Si O O Si Si O O O O O O Si Si O O Si Si O O O O O O Si Si O O Si Si O O O O O O Si Si O O Si Si O O O O O O Si Si O O Si Si O O O O O O Si Si O O Si Si O O O O O O Si Si O O Si Si O O O O O O Si Si O O Si Si O O O O O O Si Si O O Si Si O O O O O O Si Si O O Si Si O O O O O O Si Si O O Si Si O O O O O O Si Si O O Si Si O O O O O O Si Si O O Si Si O O O O O O Si Si O Bi Te Bi Te Bi Te Bi Bi Te Bi Te Bi Te Bi Bi Te Bi Te Bi Te Bi Bi Te Bi Te Bi Te Bi Bi Te Bi Te Bi Te Bi Bi Te Bi Te Bi Te Bi Bi Te Bi Te Bi Te Bi Bi Te Bi Te Bi Te Bi Bi Te Bi Te Bi Te Bi Bi Te Bi Te Bi Te Bi Bi Te Bi Te Bi Te Bi Bi Te Bi Te Bi Te Bi Bi Te Bi Te Bi Te Bi Bi Te Bi Te Bi Te Bi", "substrate_atoms": 180, "positions_from_the_learned_potential_A": [[-6.8, 2.51, 7.28], [-10.04, 6.59, 9.33], [-7.37, 2.22, 8.67], [-6.22, 5.54, 8.88], [-8.61, 1.14, 8.85], [-8.03, 3.58, 9.46], [-5.52, 8.09, 9.37], [-8.59, 6.15, 9.71], [-6.24, 1.76, 9.82], [-7.44, 4.97, 9.85], [-4.94, 0.84, 9.83], [-6.82, 5.14, 11.33], [-9.27, 0.66, 11.34], [-9.77, 0.63, 12.87], [-7.33, 5.02, 12.87], [-6.11, 8.36, 12.94], [-8.55, 3.97, 12.94], [-7.86, 6.46, 13.38], [-5.41, 2.07, 13.38], [-8.55, 0.16, 13.82], [-6.11, 4.56, 13.82], [-7.33, 7.9, 13.89], [-4.89, 3.5, 13.89], [-6.8, 7.82, 15.41], [-9.24, 3.43, 15.41], [-9.77, 3.35, 16.93], [-7.33, 7.74, 16.93], [-6.11, 2.3, 17.0], [-8.55, 6.69, 17.0], [-7.86, 0.39, 17.44], [-5.41, 4.78, 17.44], [-8.55, 2.88, 17.88], [-6.11, 7.27, 17.88], [-7.33, 1.83, 17.95], [-4.89, 6.22, 17.95], [-6.8, 1.75, 19.47], [-9.24, 6.14, 19.47], [-9.77, 6.06, 20.99], [-7.33, 1.67, 20.99], [-6.11, 5.01, 21.06], [-8.55, 0.62, 21.06], [-7.86, 3.11, 21.5], [-5.41, 7.5, 21.5], [-8.56, 5.61, 21.94], [-6.12, 1.2, 21.95], [-7.34, 4.56, 21.99], [-4.89, 0.16, 22.0], [-6.87, 4.53, 23.53], [-9.31, 0.05, 23.58], [-9.64, 0.04, 25.16], [-7.43, 4.48, 25.04], [-5.94, 7.72, 25.14], [-8.74, 3.55, 25.15], [-7.77, 5.93, 25.66], [-5.29, 1.41, 25.75], [-8.32, 8.47, 26.02], [-6.24, 3.85, 25.92], [-7.15, 7.35, 26.17], [-4.93, 2.93, 26.17], [-9.39, 3.0, 27.68], [-1.91, 2.51, 7.28], [-5.15, 6.59, 9.33], [-2.48, 2.22, 8.67], [-1.34, 5.54, 8.88], [-3.72, 1.14, 8.85], [-3.14, 3.58, 9.46], [-0.63, 8.09, 9.37], [-3.71, 6.15, 9.71], [-1.35, 1.76, 9.82], [-2.56, 4.97, 9.85], [-0.05, 0.84, 9.83], [-1.93, 5.14, 11.33], [-4.38, 0.66, 11.34], [-4.89, 0.63, 12.87], [-2.44, 5.02, 12.87], [-1.22, 8.36, 12.94], [-3.66, 3.97, 12.94], [-2.97, 6.46, 13.38], [-0.53, 2.07, 13.38], [-3.66, 0.16, 13.82], [-1.22, 4.56, 13.82], [-2.44, 7.9, 13.89], [-0.0, 3.5, 13.89], [-1.92, 7.82, 15.41], [-4.36, 3.43, 15.41], [-4.89, 3.35, 16.93], [-2.44, 7.74, 16.93], [-1.22, 2.3, 17.0], [-3.66, 6.69, 17.0], [-2.97, 0.39, 17.44], [-0.53, 4.78, 17.44], [-3.66, 2.88, 17.88], [-1.22, 7.27, 17.88], [-2.44, 1.83, 17.95], [-0.0, 6.22, 17.95], [-1.92, 1.75, 19.47], [-4.36, 6.14, 19.47], [-4.89, 6.06, 20.99], [-2.44, 1.67, 20.99], [-1.22, 5.01, 21.06], [-3.66, 0.62, 21.06], [-2.97, 3.11, 21.5], [-0.53, 7.5, 21.5], [-3.67, 5.6, 21.95], [-1.22, 1.2, 21.95], [-2.45, 4.55, 21.98], [-14.66, 0.15, 22.01], [-1.93, 4.41, 23.5], [-4.32, 0.16, 23.53], [-4.76, 0.04, 25.07], [-2.49, 4.37, 25.0], [-0.99, 7.67, 25.43], [-3.73, 3.38, 25.16], [-2.96, 5.87, 25.42], [-0.4, 1.46, 25.59], [-3.47, 8.37, 25.95], [-1.28, 3.91, 25.96], [-2.37, 7.2, 26.09], [-14.6, 2.98, 25.92], [-4.62, 3.17, 27.73], [-11.68, 2.51, 7.28], [-0.27, 6.59, 9.33], [-12.25, 2.22, 8.67], [-11.11, 5.54, 8.88], [-13.49, 1.14, 8.85], [-12.92, 3.58, 9.46], [-10.41, 8.09, 9.37], [-13.48, 6.15, 9.71], [-11.12, 1.76, 9.82], [-12.33, 4.97, 9.85], [-9.82, 0.84, 9.83], [-11.7, 5.14, 11.33], [-14.15, 0.66, 11.34], [0.0, 0.63, 12.87], [-12.21, 5.02, 12.87], [-10.99, 8.36, 12.94], [-13.44, 3.97, 12.94], [-12.74, 6.46, 13.38], [-10.3, 2.07, 13.38], [-13.44, 0.16, 13.82], [-10.99, 4.56, 13.82], [-12.21, 7.9, 13.89], [-9.77, 3.5, 13.89], [-11.69, 7.82, 15.41], [-14.13, 3.43, 15.41], [0.0, 3.35, 16.93], [-12.21, 7.74, 16.93], [-10.99, 2.3, 17.0], [-13.44, 6.69, 17.0], [-12.74, 0.39, 17.44], [-10.3, 4.78, 17.44], [-13.44, 2.88, 17.88], [-10.99, 7.27, 17.88], [-12.21, 1.83, 17.95], [-9.77, 6.22, 17.95], [-11.69, 1.75, 19.47], [-14.13, 6.14, 19.47], [0.0, 6.06, 20.99], [-12.21, 1.67, 20.99], [-10.99, 5.01, 21.06], [-13.44, 0.62, 21.06], [-12.74, 3.11, 21.5], [-10.3, 7.5, 21.5], [-13.44, 5.59, 21.95], [-11.0, 1.21, 21.95], [-12.21, 4.55, 21.98], [-9.77, 0.15, 22.02], [-11.59, 4.49, 23.47], [-14.15, 0.02, 23.55], [-14.53, 0.02, 25.11], [-12.28, 4.41, 24.92], [-10.75, 7.67, 25.51], [-13.58, 3.48, 24.76], [-12.74, 5.9, 25.38], [-10.22, 1.45, 25.66], [-13.22, 8.41, 26.02], [-11.21, 3.86, 25.99], [-12.15, 7.2, 26.12], [-9.87, 2.96, 26.14], [-13.85, 3.16, 27.31], [-12.59, 3.95, 53.14], [-14.65, 1.75, 53.2], [-2.21, 3.94, 52.09], [-4.37, 1.75, 51.86], [-6.79, 3.93, 51.14], [-8.82, 6.13, 50.65], [-11.64, 3.95, 50.28], [-13.62, 1.76, 49.57], [-1.6, 3.95, 49.21], [-3.71, 6.15, 48.68], [-6.0, 3.95, 48.14], [-8.33, 1.75, 47.57], [-10.35, 3.96, 46.9], [-13.05, 6.16, 46.62], [-0.36, 3.96, 45.93], [-3.05, 1.78, 45.65], [-5.08, 3.99, 44.98], [-7.34, 1.77, 44.45], [-9.6, 3.94, 43.91], [-11.62, 6.15, 43.24], [-14.32, 3.96, 42.96], [-1.63, 1.77, 42.27], [-4.33, 3.97, 41.99], [-6.35, 6.19, 41.32], [-8.61, 3.96, 40.79], [-10.87, 1.75, 40.25], [-12.89, 3.96, 39.58], [-0.93, 6.16, 39.3], [-2.9, 3.96, 38.61], [-5.6, 1.78, 38.33], [-7.62, 3.99, 37.66], [-9.88, 1.77, 37.13], [-12.14, 3.94, 36.58], [-14.16, 6.15, 35.92], [-2.2, 3.96, 35.64], [-4.17, 1.77, 34.95], [-6.87, 3.97, 34.67], [-8.89, 6.19, 34.0], [-11.17, 3.98, 33.51], [-13.43, 1.88, 32.91], [-0.89, 3.98, 32.36], [-3.59, 6.2, 32.0], [-5.51, 3.93, 31.61], [-8.32, 1.78, 30.97], [-10.12, 3.79, 29.5], [-12.03, 6.4, 28.55], [-0.11, 3.87, 29.1], [-2.12, 6.44, 28.53], [-6.26, 4.24, 28.72], [-12.59, 8.34, 53.14], [-14.65, 6.15, 53.2], [-2.21, 8.33, 52.09], [-4.37, 6.14, 51.86], [-6.79, 8.32, 51.14], [-8.82, 1.74, 50.65], [-11.64, 8.34, 50.28], [-13.62, 6.15, 49.57], [-1.6, 8.34, 49.21], [-3.71, 1.76, 48.68], [-6.0, 8.34, 48.14], [-8.33, 6.14, 47.57], [-10.35, 8.35, 46.9], [-13.05, 1.77, 46.62], [-0.36, 8.35, 45.93], [-3.05, 6.17, 45.65], [-5.08, 8.38, 44.98], [-7.34, 6.16, 44.45], [-9.6, 8.33, 43.91], [-11.62, 1.76, 43.24], [-14.32, 8.35, 42.96], [-1.63, 6.16, 42.27], [-4.33, 8.36, 41.99], [-6.35, 1.8, 41.32], [-8.61, 8.35, 40.79], [-10.87, 6.14, 40.25], [-12.89, 8.35, 39.58], [-0.93, 1.77, 39.3], [-2.9, 8.35, 38.61], [-5.6, 6.17, 38.33], [-7.62, 8.38, 37.66], [-9.88, 6.16, 37.13], [-12.14, 8.33, 36.58], [-14.16, 1.76, 35.92], [-2.2, 8.35, 35.64], [-4.17, 6.16, 34.95], [-6.87, 8.36, 34.67], [-8.89, 1.8, 34.0], [-11.16, 8.38, 33.47], [-13.54, 6.1, 32.96], [-0.83, 8.38, 32.31], [-3.58, 1.65, 31.89], [-5.74, 8.24, 31.3], [-8.36, 6.12, 31.0], [-10.38, 8.29, 30.45], [-12.47, 1.91, 29.94], [-0.13, 8.52, 29.36], [-2.13, 1.78, 28.83], [-5.47, 7.14, 28.35]], "relaxed_positions_A": [[-6.8, 2.51, 7.28], [-10.04, 6.59, 9.33], [-7.37, 2.22, 8.67], [-6.22, 5.54, 8.88], [-8.61, 1.14, 8.85], [-8.03, 3.58, 9.46], [-5.52, 8.09, 9.37], [-8.59, 6.15, 9.71], [-6.24, 1.76, 9.82], [-7.44, 4.97, 9.85], [-4.94, 0.84, 9.83], [-6.82, 5.14, 11.33], [-9.27, 0.66, 11.34], [-9.77, 0.63, 12.87], [-7.33, 5.02, 12.87], [-6.11, 8.36, 12.94], [-8.55, 3.97, 12.94], [-7.86, 6.46, 13.38], [-5.41, 2.07, 13.38], [-8.55, 0.16, 13.82], [-6.11, 4.56, 13.82], [-7.33, 7.9, 13.89], [-4.89, 3.5, 13.89], [-6.8, 7.82, 15.41], [-9.24, 3.43, 15.41], [-9.77, 3.35, 16.93], [-7.33, 7.74, 16.93], [-6.11, 2.3, 17.0], [-8.55, 6.69, 17.0], [-7.86, 0.39, 17.44], [-5.41, 4.78, 17.44], [-8.55, 2.88, 17.88], [-6.11, 7.27, 17.88], [-7.33, 1.83, 17.95], [-4.89, 6.22, 17.95], [-6.8, 1.75, 19.47], [-9.24, 6.14, 19.47], [-9.77, 6.06, 20.99], [-7.33, 1.67, 20.99], [-6.11, 5.01, 21.06], [-8.55, 0.62, 21.06], [-7.86, 3.11, 21.5], [-5.41, 7.5, 21.5], [-8.55, 5.61, 21.92], [-6.11, 1.21, 21.94], [-7.34, 4.56, 22.0], [-4.88, 0.16, 22.02], [-6.87, 4.54, 23.53], [-9.31, 0.04, 23.59], [-9.64, 0.03, 25.18], [-7.43, 4.47, 25.04], [-5.92, 7.71, 25.17], [-8.75, 3.54, 25.11], [-7.77, 5.93, 25.65], [-5.27, 1.4, 25.76], [-8.3, 8.46, 26.02], [-6.25, 3.82, 25.9], [-7.14, 7.34, 26.21], [-4.92, 2.94, 26.17], [-9.36, 3.03, 27.66], [-1.91, 2.51, 7.28], [-5.15, 6.59, 9.33], [-2.48, 2.22, 8.67], [-1.34, 5.54, 8.88], [-3.72, 1.14, 8.85], [-3.14, 3.58, 9.46], [-0.63, 8.09, 9.37], [-3.71, 6.15, 9.71], [-1.35, 1.76, 9.82], [-2.56, 4.97, 9.85], [-0.05, 0.84, 9.83], [-1.93, 5.14, 11.33], [-4.38, 0.66, 11.34], [-4.89, 0.63, 12.87], [-2.44, 5.02, 12.87], [-1.22, 8.36, 12.94], [-3.66, 3.97, 12.94], [-2.97, 6.46, 13.38], [-0.53, 2.07, 13.38], [-3.66, 0.16, 13.82], [-1.22, 4.56, 13.82], [-2.44, 7.9, 13.89], [0.0, 3.5, 13.89], [-1.92, 7.82, 15.41], [-4.36, 3.43, 15.41], [-4.89, 3.35, 16.93], [-2.44, 7.74, 16.93], [-1.22, 2.3, 17.0], [-3.66, 6.69, 17.0], [-2.97, 0.39, 17.44], [-0.53, 4.78, 17.44], [-3.66, 2.88, 17.88], [-1.22, 7.27, 17.88], [-2.44, 1.83, 17.95], [0.0, 6.22, 17.95], [-1.92, 1.75, 19.47], [-4.36, 6.14, 19.47], [-4.89, 6.06, 20.99], [-2.44, 1.67, 20.99], [-1.22, 5.01, 21.06], [-3.66, 0.62, 21.06], [-2.97, 3.11, 21.5], [-0.53, 7.5, 21.5], [-3.66, 5.6, 21.93], [-1.22, 1.2, 21.94], [-2.45, 4.55, 22.0], [-14.65, 0.15, 22.02], [-1.92, 4.41, 23.5], [-4.33, 0.16, 23.54], [-4.75, 0.03, 25.09], [-2.48, 4.37, 25.01], [-0.97, 7.66, 25.4], [-3.74, 3.38, 25.15], [-2.95, 5.87, 25.41], [-0.4, 1.45, 25.56], [-3.43, 8.37, 25.94], [-1.27, 3.9, 25.96], [-2.35, 7.19, 26.11], [-14.6, 2.97, 25.92], [-4.61, 3.21, 27.72], [-11.68, 2.51, 7.28], [-0.27, 6.59, 9.33], [-12.25, 2.22, 8.67], [-11.11, 5.54, 8.88], [-13.49, 1.14, 8.85], [-12.92, 3.58, 9.46], [-10.41, 8.09, 9.37], [-13.48, 6.15, 9.71], [-11.12, 1.76, 9.82], [-12.33, 4.97, 9.85], [-9.82, 0.84, 9.83], [-11.7, 5.14, 11.33], [-14.15, 0.66, 11.34], [0.0, 0.63, 12.87], [-12.21, 5.02, 12.87], [-10.99, 8.36, 12.94], [-13.44, 3.97, 12.94], [-12.74, 6.46, 13.38], [-10.3, 2.07, 13.38], [-13.44, 0.16, 13.82], [-10.99, 4.56, 13.82], [-12.21, 7.9, 13.89], [-9.77, 3.5, 13.89], [-11.69, 7.82, 15.41], [-14.13, 3.43, 15.41], [0.0, 3.35, 16.93], [-12.21, 7.74, 16.93], [-10.99, 2.3, 17.0], [-13.44, 6.69, 17.0], [-12.74, 0.39, 17.44], [-10.3, 4.78, 17.44], [-13.44, 2.88, 17.88], [-10.99, 7.27, 17.88], [-12.21, 1.83, 17.95], [-9.77, 6.22, 17.95], [-11.69, 1.75, 19.47], [-14.13, 6.14, 19.47], [0.0, 6.06, 20.99], [-12.21, 1.67, 20.99], [-10.99, 5.01, 21.06], [-13.44, 0.62, 21.06], [-12.74, 3.11, 21.5], [-10.3, 7.5, 21.5], [-13.44, 5.6, 21.94], [-10.99, 1.21, 21.94], [-12.21, 4.55, 21.99], [-9.77, 0.15, 22.04], [-11.59, 4.49, 23.48], [-14.13, 0.02, 23.54], [-14.51, 0.01, 25.11], [-12.28, 4.41, 24.93], [-10.75, 7.66, 25.5], [-13.59, 3.48, 24.75], [-12.74, 5.91, 25.37], [-10.21, 1.45, 25.66], [-13.21, 8.42, 26.01], [-11.21, 3.85, 25.99], [-12.15, 7.2, 26.15], [-9.87, 2.96, 26.14], [-13.84, 3.13, 27.31], [-12.57, 3.91, 53.17], [-14.63, 1.71, 53.23], [-2.19, 3.9, 52.11], [-4.35, 1.71, 51.88], [-6.77, 3.89, 51.16], [-8.8, 6.09, 50.67], [-11.62, 3.91, 50.31], [-13.6, 1.72, 49.6], [-1.57, 3.91, 49.23], [-3.69, 6.11, 48.7], [-5.98, 3.91, 48.17], [-8.31, 1.7, 47.59], [-10.33, 3.91, 46.93], [-13.03, 6.12, 46.65], [-0.34, 3.92, 45.96], [-3.03, 1.73, 45.68], [-5.06, 3.95, 45.01], [-7.32, 1.73, 44.47], [-9.58, 3.9, 43.93], [-11.6, 6.11, 43.27], [-14.3, 3.92, 42.99], [-1.61, 1.72, 42.29], [-4.31, 3.93, 42.02], [-6.33, 6.15, 41.35], [-8.59, 3.92, 40.81], [-10.85, 1.7, 40.27], [-12.87, 3.91, 39.61], [-0.91, 6.12, 39.33], [-2.88, 3.92, 38.63], [-5.58, 1.73, 38.36], [-7.6, 3.95, 37.69], [-9.86, 1.73, 37.15], [-12.12, 3.9, 36.61], [-14.14, 6.11, 35.95], [-2.18, 3.92, 35.67], [-4.15, 1.72, 34.97], [-6.85, 3.93, 34.7], [-8.87, 6.15, 34.03], [-11.16, 3.95, 33.5], [-13.4, 1.84, 32.94], [-0.85, 3.94, 32.36], [-3.53, 6.19, 32.01], [-5.45, 3.93, 31.63], [-8.27, 1.75, 30.94], [-10.08, 3.75, 29.54], [-12.04, 6.41, 28.55], [-0.02, 3.86, 29.14], [-2.07, 6.44, 28.52], [-6.25, 4.25, 28.76], [-12.57, 8.3, 53.17], [-14.63, 6.1, 53.23], [-2.19, 8.29, 52.11], [-4.35, 6.1, 51.88], [-6.77, 8.28, 51.16], [-8.8, 1.7, 50.67], [-11.62, 8.3, 50.31], [-13.6, 6.11, 49.6], [-1.57, 8.3, 49.23], [-3.69, 1.72, 48.7], [-5.98, 8.3, 48.17], [-8.31, 6.09, 47.59], [-10.33, 8.31, 46.93], [-13.03, 1.73, 46.65], [-0.34, 8.31, 45.96], [-3.03, 6.13, 45.68], [-5.06, 8.34, 45.01], [-7.32, 6.12, 44.47], [-9.58, 8.29, 43.93], [-11.6, 1.72, 43.27], [-14.3, 8.31, 42.99], [-1.61, 6.12, 42.29], [-4.31, 8.32, 42.02], [-6.33, 1.75, 41.35], [-8.59, 8.31, 40.81], [-10.85, 6.09, 40.27], [-12.87, 8.31, 39.61], [-0.91, 1.73, 39.33], [-2.88, 8.31, 38.63], [-5.58, 6.13, 38.36], [-7.6, 8.34, 37.69], [-9.86, 6.12, 37.15], [-12.12, 8.29, 36.61], [-14.14, 1.72, 35.95], [-2.18, 8.31, 35.67], [-4.15, 6.12, 34.97], [-6.85, 8.32, 34.7], [-8.87, 1.75, 34.03], [-11.14, 8.33, 33.43], [-13.5, 6.04, 33.02], [-0.77, 8.34, 32.28], [-3.55, 1.61, 31.89], [-5.71, 8.21, 31.32], [-8.34, 6.06, 31.01], [-10.28, 8.28, 30.43], [-12.44, 1.89, 29.97], [-0.12, 8.56, 29.36], [-2.12, 1.81, 28.84], [-5.45, 7.17, 28.37]], "largest_force_eV_per_A": 0.051}, "notes_on_the_results": {"warnings": ["The slab of SiO₂ carries a field. The values are less sure for that.", "Alone, the slab of SiO₂ has states deep in its gap, as a face that isn't fully reconstructed does. Its bare levels, the dipole and the work may therefore be far from a real surface's, and so may the line-up where the crystals hardly bond.", "Alone, the slab of Bi₄Te₃ has states deep in its gap, as a face that isn't fully reconstructed does. Its bare levels, the dipole and the work may therefore be far from a real surface's, and so may the line-up where the crystals hardly bond.", "Over the whole zone, and with spin–orbit coupling, HSE06 leaves Bi₄Te₃ next to no gap, so it has no band edges to line up.", "The joined cell has next to no gap in r²SCAN, so the offsets depend on how the states there are filled.", "The joined cell has rearranged, moving an atom of Bi in Bi₄Te₃ by 1.6 Å, and another search could end elsewhere.", "Alone, the slab of SiO₂ has rearranged, moving an atom of Si by 2.1 Å. Its bare levels are that slab's, and the work is measured against it.", "Alone, the slab of Bi₄Te₃ has rearranged, moving an atom of Bi by 1.6 Å. Its bare levels are that slab's, and the work is measured against it.", "The two joined cells are within 0.1 J/m² of each other, so either may form. The standard errors allow half of the differences between their values.", "The comparison with measurements had each search's own bare slabs and joined cell, so it doesn't test a work that is found this way."], "why_null": "Values of hse06_gap_eV, bare_ionisation_energy_eV, bare_electron_affinity_eV, valence_offset_eV, conduction_offset_eV, alignment and other_endings that aren't known to be sound are left out."}, "run_times": ["structure search with the learned potential PET-MAD and D3 (278 atoms): 1,241 s on 16 vCPUs (Intel Xeon).", "r²SCAN+rVV10 potentials and edges of a bulk crystal in our DFT code, 2 runs (6 to 7 atoms): 6 s each on 16 vCPUs (AMD EPYC).", "HSE06 band edges of a bulk crystal in our DFT code, 2 runs (6 to 7 atoms): 8 to 14 s each on 16 vCPUs (AMD EPYC).", "r²SCAN+rVV10 relaxation of a slab in our DFT code, 5 runs (98 to 278 atoms): 201 to 3,367 s each on 16 vCPUs (Intel Xeon).", "r²SCAN+rVV10 single point of a slab in our DFT code, 2 runs (278 atoms): 607 to 731 s each on 60 vCPUs (Intel Xeon).", "r²SCAN+rVV10 single point of a slab in our DFT code, 3 runs (98 to 180 atoms): 148 to 199 s each on 16 vCPUs (Intel Xeon).", "r²SCAN+rVV10 single point of the table's slab in our DFT code (180 atoms): 92 s on 16 vCPUs (Intel Xeon).", "r²SCAN+rVV10 single point of a slab in our DFT code, 2 runs (278 atoms): 367 to 447 s each on 32 vCPUs (AMD EPYC, Intel Xeon).", "r²SCAN+rVV10 single point of a slab in our DFT code, 2 runs (98 to 180 atoms): 70 to 404 s each on 16 vCPUs (Intel Xeon).", "potentials and band edges of a bulk crystal in our DFT code, in r²SCAN+rVV10, 2 runs (6 to 7 atoms): 6 to 9 s each on 16 vCPUs (AMD EPYC).", "search of a film's placings with the learned potential PET-MAD and D3 (278 atoms): 148 s on 16 vCPUs (AMD EPYC).", "r²SCAN+rVV10 relaxation of a slab in our DFT code (278 atoms): 528 s on 32 vCPUs (Intel Xeon).", "HSE06 band edges of SiO₂, at listed points and over the zone, in our DFT code (6 atoms): 9 s on 16 vCPUs (AMD EPYC).", "HSE06 band edges of Bi₄Te₃, at listed points and over the zone, in our DFT code (7 atoms): 108 s on 16 vCPUs (AMD EPYC).", "HSE06 band edges of Bi₄Te₃ over the zone, without and with spin–orbit coupling, each started from r²SCAN, in our DFT code (7 atoms): 1,101 s on 16 vCPUs (Intel Xeon)."]}